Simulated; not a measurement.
{"material": "amorphous La₄₆Si₄₁Sr₈Y₅ oxynitride with 15% N", "family": "silicate, aluminate and oxynitride glasses", "design": {"Al": 0, "Mg": 0, "Sr": 8, "La": 46, "Y": 5, "Sc": 0, "Ta": 0, "Ti": 0, "nitrogen": 15}, "nominal_atomic_percent": {"La": 18.05, "Si": 16.09, "Sr": 3.14, "Y": 1.96, "O": 51.65, "N": 9.12}, "method": "One small cell of this glass, which a learned potential quenched from the melt. r²SCAN in the DFT code relaxed the atoms without spin, in a cell whose volume the potential had set, and HSE06 was run on the result. A gap lies between a cell's highest filled and lowest empty levels at Γ, so tail and defect states count. The formation energy is from the elements' crystals and O₂ and N₂ molecules, with no correction. The quench is many orders of magnitude faster than any real melt's, and the glass has no hydrogen or pores, so a deposited film may be denser or lighter. This composition may crystallise, unmix or lose nitrogen when it is really melted.", "check_against_measurements": "None of these values has been checked against measurements.", "atoms_in_the_cell": {"La": 14, "N": 7, "O": 41, "Si": 13, "Sr": 3, "Y": 1}, "shows_crystalline_order": false, "formation_energy_ev_per_atom": -3.089, "r2scan_gap_ev": 3.377, "hse06_gap_ev": 4.305, "relaxation": {"converged": true, "steps": 6, "energy_change_ev": -0.142, "largest_force_left_ev_per_angstrom": 0.04}, "structure_from_the_learned_potential": {"cubic_cell_side_angstrom": 10.576, "positions_angstrom": {"La": [[6.101, 1.501, 7.866], [9.905, 4.85, 1.456], [10.406, 8.205, 3.702], [3.607, 4.176, 9.859], [9.74, 0.507, 6.119], [1.731, 1.611, 2.57], [2.867, 0.277, 9.415], [6.365, 9.414, 0.39], [8.017, 5.872, 8.624], [0.29, 4.182, 4.987], [4.581, 9.609, 3.34], [2.464, 7.397, 0.836], [1.102, 8.071, 7.305], [4.487, 4.472, 5.627]], "N": [[5.838, 0.605, 1.985], [1.06, 2.067, 6.144], [8.404, 4.901, 6.224], [1.224, 4.444, 7.489], [3.66, 6.144, 4.006], [3.437, 8.473, 5.748], [6.091, 9.39, 5.457]], "O": [[1.528, 2.256, 9.059], [9.777, 4.384, 9.529], [3.477, 2.662, 7.433], [9.137, 5.662, 3.657], [5.617, 3.219, 0.868], [2.98, 7.864, 8.955], [5.369, 7.954, 7.77], [4.876, 6.294, 9.929], [10.289, 10.56, 2.088], [2.326, 8.343, 3.244], [8.235, 2.677, 0.673], [0.005, 8.014, 1.273], [6.693, 3.664, 9.145], [10.335, 6.552, 8.455], [8.393, 2.256, 7.336], [7.67, 0.017, 8.982], [9.854, 9.935, 10.084], [9.421, 9.144, 7.557], [3.249, 0.767, 3.979], [6.327, 3.014, 6.01], [8.568, 9.864, 4.368], [1.27, 6.886, 5.199], [8.79, 2.557, 4.847], [6.839, 8.429, 2.971], [4.051, 5.644, 7.613], [1.459, 10.255, 7.81], [2.598, 3.731, 3.812], [1.717, 9.853, 0.575], [4.411, 10.377, 7.317], [1.553, 5.362, 10.115], [5.197, 0.929, 10.008], [6.472, 5.417, 4.348], [0.747, 9.709, 5.213], [10.552, 3.07, 2.663], [7.497, 5.189, 0.593], [4.532, 8.476, 1.194], [7.978, 8.063, 9.621], [3.412, 1.932, 0.898], [3.533, 5.099, 1.531], [8.095, 7.443, 5.159], [1.258, 5.721, 2.594]], "Si": [[1.779, 2.834, 7.5], [7.331, 8.788, 4.517], [7.957, 3.253, 6.074], [2.722, 7.435, 4.582], [0.131, 9.585, 0.868], [7.965, 5.808, 4.824], [8.734, 9.353, 8.983], [4.298, 6.954, 8.553], [7.06, 3.667, 0.163], [4.879, 8.97, 6.528], [2.743, 5.124, 2.964], [5.039, 1.64, 0.959], [0.512, 5.139, 8.843]], "Sr": [[5.748, 6.186, 2.122], [9.626, 1.945, 9.42], [8.301, 1.372, 2.776]], "Y": [[2.524, 0.313, 5.944]]}}, "structure_relaxed_by_dft": {"cubic_cell_side_angstrom": 10.576, "positions_angstrom": {"La": [[6.094, 1.475, 7.833], [9.925, 4.865, 1.446], [10.406, 8.207, 3.694], [3.6, 4.164, 9.851], [9.711, 0.48, 6.129], [1.737, 1.603, 2.535], [2.874, 0.255, 9.398], [6.373, 9.443, 0.41], [8.036, 5.873, 8.614], [0.281, 4.185, 5.022], [4.57, 9.643, 3.355], [2.477, 7.388, 0.851], [1.116, 8.054, 7.286], [4.487, 4.49, 5.623]], "N": [[5.889, 0.635, 1.967], [1.007, 2.096, 6.183], [8.39, 4.897, 6.233], [1.308, 4.484, 7.517], [3.667, 6.161, 3.996], [3.44, 8.497, 5.727], [6.092, 9.392, 5.456]], "O": [[1.548, 2.275, 9.087], [9.787, 4.344, 9.504], [3.464, 2.592, 7.407], [9.133, 5.632, 3.665], [5.646, 3.251, 0.881], [2.966, 7.854, 8.92], [5.373, 7.925, 7.77], [4.801, 6.316, 9.975], [10.257, 10.547, 2.058], [2.308, 8.352, 3.234], [8.25, 2.712, 0.672], [0.009, 8.002, 1.259], [6.704, 3.675, 9.142], [10.344, 6.545, 8.508], [8.371, 2.261, 7.341], [7.679, 10.569, 8.939], [9.846, 9.92, 10.07], [9.422, 9.084, 7.556], [3.198, 0.784, 3.971], [6.317, 3.001, 5.999], [8.565, 9.846, 4.333], [1.27, 6.888, 5.191], [8.784, 2.569, 4.855], [6.806, 8.405, 2.981], [4.091, 5.617, 7.645], [1.463, 10.256, 7.821], [2.6, 3.74, 3.843], [1.705, 9.862, 0.579], [4.404, 10.356, 7.334], [1.523, 5.331, 10.169], [5.219, 0.993, 9.992], [6.472, 5.402, 4.333], [0.723, 9.731, 5.209], [10.559, 3.069, 2.632], [7.508, 5.212, 0.563], [4.524, 8.506, 1.213], [7.972, 8.053, 9.642], [3.443, 1.955, 0.907], [3.534, 5.072, 1.549], [8.095, 7.431, 5.138], [1.27, 5.731, 2.601]], "Si": [[1.78, 2.849, 7.517], [7.328, 8.779, 4.508], [7.944, 3.249, 6.083], [2.724, 7.449, 4.572], [0.123, 9.57, 0.852], [7.959, 5.796, 4.822], [8.728, 9.317, 8.97], [4.294, 6.949, 8.564], [7.072, 3.691, 0.151], [4.877, 8.961, 6.534], [2.745, 5.124, 2.982], [5.074, 1.667, 0.952], [0.523, 5.13, 8.859]], "Sr": [[5.749, 6.189, 2.125], [9.618, 1.932, 9.411], [8.315, 1.412, 2.774]], "Y": [[2.523, 0.346, 5.96]]}}, "run_times": ["a learned potential's quench at 7 K/ps in LAMMPS, 4 melts to a run, 4 runs (400 to 403 atoms): 3,543 to 4,471 s each on 4 vCPUs (AMD EPYC).", "a learned potential's quench of 6 small cells in LAMMPS (79 atoms): 198 s on 4 vCPUs (AMD EPYC).", "r²SCAN relaxation, 6 runs (79 atoms): 32 to 68 s each on 16 vCPUs (AMD EPYC, Intel Xeon).", "r²SCAN single point, 6 runs (79 atoms): 7 to 18 s each on 16 vCPUs (AMD EPYC, Intel Xeon).", "HSE06 single point, 6 runs (79 atoms): 20 to 31 s each on 16 vCPUs (AMD EPYC)."]}